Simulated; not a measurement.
{"formula": "Y2GeO4(CO3)", "space_group": "P-1", "property": "Bader charges", "method": {"name": "r²SCAN, with Bader's analysis of the density", "program": "our DFT code", "known_error": "In our tests on over 100 crystals, our DFT code's and VASP's mean charges of an element differed by 0.01 e in the median, and by about 0.3 e at most, in perchlorates, where our DFT code's match a calculation with all the electrons."}, "notes": ["Sites are numbered by element in the order of the structure's list, and are given only where an element's atoms differ by 0.05 e or more.", "A Bader charge is not an oxidation state: in a salt it's usually smaller, and in an alloy it also counts how the atoms share the space.", "Our own script averages the atoms' charges, and gives any maximum of the density on a bond between two like atoms of a non-metal or metalloid to those atoms.", "The remaining notes are on the crystal's structure and ground state.", "The gap in r²SCAN is typically 20 to 30% too narrow, by our tests."], "structure": {"cell": {"a": 6.566, "b": 6.703, "c": 6.729, "alpha": 96.78, "beta": 116, "gamma": 92.9}, "sites": [["Y", "2i", 0.2474, 0.3273, 0.3186], ["Y", "2i", 0.2508, 0.0862, 0.8001], ["Ge", "2i", 0.2368, 0.8376, 0.2547], ["C", "2i", 0.3041, 0.5878, 0.7693], ["O", "2i", 0.039, 0.2477, 0.9514], ["O", "2i", 0.1578, 0.712, 0.7543], ["O", "2i", 0.163, 0.0242, 0.4166], ["O", "2i", 0.234, 0.402, 0.669], ["O", "2i", 0.3744, 0.6569, 0.4118], ["O", "2i", 0.3974, 0.9769, 0.1586], ["O", "2i", 0.4821, 0.354, 0.1228]], "relaxed_in": "r²SCAN", "starting_structure": "a guess, made by putting other elements into another crystal's structure, and relaxing or resizing it with learned potentials"}, "values": {"mean_charges_e": {"Y": 2.32, "Ge": 2.45, "C": 2.39, "O": -1.35}, "charges_of_unlike_sites_e": {"O1": -1.36, "O2": -1.33, "O3": -1.4, "O4": -1.34, "O5": -1.35, "O6": -1.37, "O7": -1.33}, "mean_basin_volumes_Å3": {"Y": 12.3, "Ge": 7.8, "C": 2.9, "O": 13.7}}, "ground_state": {"method": "r²SCAN", "program": "our DFT code", "energy_above_hull_meV_per_atom": 0, "magnetic_order": "none"}, "run_times": {"this_property": ["Our DFT code, r²SCAN single point with Bader charges (22 atoms, 180 k-points): 18 s on 16 vCPUs (AMD EPYC)."]}}